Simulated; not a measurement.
{"series": "Reactions of RhH(CO)3 in the gas: oxidative addition", "what_changes": "the other molecule", "about": "These values are gathered from the members' own records, and the series may have further members that aren't given here. A pair of members is compared in the methods that have both. The methods disagree on it if two put it in opposite orders, each by more than any stated margin, and it's otherwise too close to tell if one is within that margin. Signs are counted likewise. A percentage is null where the mean size is within the margin. Agreement between methods doesn't show that they're right.", "quantities": [{"quantity": "the reaction's enthalpy at 298 K, in kJ/mol", "methods_and_checks": ["Single points in def2-TZVPD in PySCF, on ωB97X-D3(BJ) structures (or in a few cases ωB97X-V's) that the learned potential OrbMol-v2 proposed, with harmonic thermal terms. Each is one reaction of free molecules in the gas, which was listed by rule, and the pair may react faster in another way. Against measurements on small molecules, ωB97M-V missed three of our five marks. Its reaction enthalpies are off by 7 kJ/mol on average (8%) in 27 cases with no transition metal, which passed, and by 20 (24%) in 14 with one, which missed. Its 16 rates of abstraction are off threefold on average, which passed. Its 12 other rates are off twentyfold, and their changes between like cases by 106%, which missed. The worst are its only two of transition metals: Ti(NMe2)4 with NH3 is ten million times too slow, for no known reason, and Fe(CO)4 with H2, which changes spin, 20,000 times too fast. Its 20 activation energies are off by 7 kJ/mol (42%), which missed. In that order CCSD(T), which lacks that Ti case, is off by 6%, 16%, elevenfold, eightfold and 21%. Four more cases have no calculated rate. Nearly all the rates are of silanes and germanes, and none is of Mo, W, Ru, Rh or Ir, nor of an exchange between centres, a silylation, an addition to an oxo or a transfer of O."], "members": [{"member": "RhH(CO)3 + CH3CH2I → RhH(C2H5)I(CO)3", "note": "Its own record has doubts.", "ωB97M-V": -61.2, "PW6B95-D3(BJ)": -49.4, "PBE0-D3(BJ)": -57.5, "r²SCAN-D4": -67.7}, {"member": "RhH(CO)3 + CH3OH → RhH2(CH3O)(CO)3", "note": "Its own record has doubts.", "ωB97M-V": 71.7, "PW6B95-D3(BJ)": 86.6, "PBE0-D3(BJ)": 82.5, "r²SCAN-D4": 54.2}, {"member": "RhH(CO)3 + Cl2 → RhHCl2(CO)3", "note": "Its own record has doubts.", "ωB97M-V": -216.6, "PW6B95-D3(BJ)": -198.0, "PBE0-D3(BJ)": -198.4, "r²SCAN-D4": -211.3}, {"member": "RhH(CO)3 + GeH4 → RhH2(GeH3)(CO)3", "note": "Its own record has doubts.", "ωB97M-V": -62.8, "PW6B95-D3(BJ)": -46.4, "PBE0-D3(BJ)": -61.3, "r²SCAN-D4": -68.8}, {"member": "RhH(CO)3 + H2 → RhH3(CO)3", "note": "Its own record has doubts.", "ωB97M-V": -21.9, "PW6B95-D3(BJ)": -1.2, "PBE0-D3(BJ)": -17.3, "r²SCAN-D4": -27.9}, {"member": "RhH(CO)3 + H2O → RhH2(OH)(CO)3", "note": "Its own record has doubts.", "ωB97M-V": 76.6, "PW6B95-D3(BJ)": 92.2, "PBE0-D3(BJ)": 89.1, "r²SCAN-D4": 62.7}, {"member": "RhH(CO)3 + H2S → RhH2(SH)(CO)3", "note": "Its own record has doubts.", "ωB97M-V": -11.8, "PW6B95-D3(BJ)": 1.5, "PBE0-D3(BJ)": -10.2, "r²SCAN-D4": -20.6}, {"member": "RhH(CO)3 + HBr → RhH2Br(CO)3", "note": "Its own record has doubts.", "ωB97M-V": -64.0, "PW6B95-D3(BJ)": -48.6, "PBE0-D3(BJ)": -55.9, "r²SCAN-D4": -64.6}, {"member": "RhH(CO)3 + HCl → RhH2Cl(CO)3", "note": "Its own record has doubts.", "ωB97M-V": -36.7, "PW6B95-D3(BJ)": -20.1, "PBE0-D3(BJ)": -26.0, "r²SCAN-D4": -37.8}, {"member": "RhH(CO)3 + HF → RhH2F(CO)3", "note": "Its own record has doubts.", "ωB97M-V": 47.3, "PW6B95-D3(BJ)": 63.0, "PBE0-D3(BJ)": 63.5, "r²SCAN-D4": 34.4}, {"member": "RhH(CO)3 + HI → RhH2I(CO)3", "note": "Its own record has doubts.", "ωB97M-V": -84.6, "PW6B95-D3(BJ)": -71.6, "PBE0-D3(BJ)": -81.0, "r²SCAN-D4": -86.4}, {"member": "RhH(CO)3 + N2H4 → RhH(NH2)2(CO)3", "note": "Its own record has doubts.", "ωB97M-V": -1.4, "PW6B95-D3(BJ)": 10.2, "PBE0-D3(BJ)": 9.2, "r²SCAN-D4": -27.3}, {"member": "RhH(CO)3 + NH3 → RhH2(NH2)(CO)3", "note": "Its own record has doubts.", "ωB97M-V": 89.0, "PW6B95-D3(BJ)": 104.8, "PBE0-D3(BJ)": 96.7, "r²SCAN-D4": 75.2}, {"member": "RhH(CO)3 + PH3 → RhH2(PH2)(CO)3", "note": "Its own record has doubts.", "ωB97M-V": -18.9, "PW6B95-D3(BJ)": -5.0, "PBE0-D3(BJ)": -19.6, "r²SCAN-D4": -30.0}, {"member": "RhH(CO)3 + Si2H6 → RhH(SiH3)2(CO)3", "note": "Its own record has doubts.", "ωB97M-V": -108.6, "PW6B95-D3(BJ)": -88.1, "PBE0-D3(BJ)": -98.7, "r²SCAN-D4": -103.1}, {"member": "RhH(CO)3 + SiH2Cl2 → RhH(SiH2Cl)Cl(CO)3", "note": "Its own record has doubts.", "ωB97M-V": -0.4, "PW6B95-D3(BJ)": 12.5, "PBE0-D3(BJ)": 6.5, "r²SCAN-D4": 2.8}, {"member": "RhH(CO)3 + SiH2Cl2 → RhH2(SiHCl2)(CO)3", "note": "Its own record has doubts.", "ωB97M-V": -79.9, "PW6B95-D3(BJ)": -59.0, "PBE0-D3(BJ)": -73.7, "r²SCAN-D4": -78.3}, {"member": "RhH(CO)3 + SiH4 → RhH2(SiH3)(CO)3", "note": "Its own record has doubts.", "ωB97M-V": -59.0, "PW6B95-D3(BJ)": -40.9, "PBE0-D3(BJ)": -57.5, "r²SCAN-D4": -64.4}, {"member": "RhH(CO)3 + SiHCl3 → RhH2(SiCl3)(CO)3", "note": "Its own record has doubts.", "ωB97M-V": -81.1, "PW6B95-D3(BJ)": -59.1, "PBE0-D3(BJ)": -73.6, "r²SCAN-D4": -76.6}], "agreement": {"margin": 4.0, "all methods": {"on_each_member's_sign": {"agree": 15, "disagree": 1, "too_close_to_tell": 3}, "on_each_pair's_order": {"agree": 157, "disagree": 1, "too_close_to_tell": 13}}, "PW6B95-D3(BJ) against ωB97M-V": {"on_each_member's_sign": {"agree": 15, "disagree": 0, "too_close_to_tell": 4}, "on_each_pair's_order": {"agree": 161, "disagree": 0, "too_close_to_tell": 10}, "mean_difference": 16.2, "mean_absolute_difference_as_percent_of_the_mean_size": 25.8, "mean_absolute_difference_in_changes_between_members_as_percent_of_their_mean_size": 4.5}, "PBE0-D3(BJ) against ωB97M-V": {"on_each_member's_sign": {"agree": 17, "disagree": 0, "too_close_to_tell": 2}, "on_each_pair's_order": {"agree": 161, "disagree": 0, "too_close_to_tell": 10}, "mean_difference": 7.43, "mean_absolute_difference_as_percent_of_the_mean_size": 11.9, "mean_absolute_difference_in_changes_between_members_as_percent_of_their_mean_size": 7.2}, "r²SCAN-D4 against ωB97M-V": {"on_each_member's_sign": {"agree": 17, "disagree": 0, "too_close_to_tell": 2}, "on_each_pair's_order": {"agree": 158, "disagree": 1, "too_close_to_tell": 12}, "mean_difference": -5.85, "mean_absolute_difference_as_percent_of_the_mean_size": 12.7, "mean_absolute_difference_in_changes_between_members_as_percent_of_their_mean_size": 12.0}}}, {"quantity": "the enthalpy of the fastest path's highest saddle over the free reactants at 298 K, in kJ/mol", "methods_and_checks": ["Single points in def2-TZVPD in PySCF, on ωB97X-D3(BJ) structures (or in a few cases ωB97X-V's) that the learned potential OrbMol-v2 proposed, with harmonic thermal terms. Each is one reaction of free molecules in the gas, which was listed by rule, and the pair may react faster in another way. Against measurements on small molecules, ωB97M-V missed three of our five marks. Its reaction enthalpies are off by 7 kJ/mol on average (8%) in 27 cases with no transition metal, which passed, and by 20 (24%) in 14 with one, which missed. Its 16 rates of abstraction are off threefold on average, which passed. Its 12 other rates are off twentyfold, and their changes between like cases by 106%, which missed. The worst are its only two of transition metals: Ti(NMe2)4 with NH3 is ten million times too slow, for no known reason, and Fe(CO)4 with H2, which changes spin, 20,000 times too fast. Its 20 activation energies are off by 7 kJ/mol (42%), which missed. In that order CCSD(T), which lacks that Ti case, is off by 6%, 16%, elevenfold, eightfold and 21%. Four more cases have no calculated rate. Nearly all the rates are of silanes and germanes, and none is of Mo, W, Ru, Rh or Ir, nor of an exchange between centres, a silylation, an addition to an oxo or a transfer of O."], "members": [{"member": "RhH(CO)3 + CH3CH2I → RhH(C2H5)I(CO)3", "note": "Its own record has doubts.", "ωB97M-V": 117.9, "PW6B95-D3(BJ)": 111.0, "PBE0-D3(BJ)": 107.6, "r²SCAN-D4": 89.8}, {"member": "RhH(CO)3 + CH3OH → RhH2(CH3O)(CO)3", "note": "Its own record has doubts.", "ωB97M-V": 150.9, "PW6B95-D3(BJ)": 161.6, "PBE0-D3(BJ)": 153.5, "r²SCAN-D4": 124.5}, {"member": "RhH(CO)3 + Cl2 → RhHCl2(CO)3", "note": "Its own record has doubts.", "ωB97M-V": 85.9, "PW6B95-D3(BJ)": 72.5, "PBE0-D3(BJ)": 67.0, "r²SCAN-D4": 35.5}, {"member": "RhH(CO)3 + H2 → RhH3(CO)3", "note": "Its own record has doubts.", "ωB97M-V": 1.6, "PW6B95-D3(BJ)": 20.7, "PBE0-D3(BJ)": 3.0, "r²SCAN-D4": -5.4}, {"member": "RhH(CO)3 + H2O → RhH2(OH)(CO)3", "note": "Its own record has doubts.", "ωB97M-V": 156.6, "PW6B95-D3(BJ)": 167.3, "PBE0-D3(BJ)": 160.2, "r²SCAN-D4": 133.0}, {"member": "RhH(CO)3 + H2S → RhH2(SH)(CO)3", "note": "Its own record has doubts.", "ωB97M-V": 35.1, "PW6B95-D3(BJ)": 42.7, "PBE0-D3(BJ)": 28.7, "r²SCAN-D4": 15.5}, {"member": "RhH(CO)3 + HBr → RhH2Br(CO)3", "note": "Its own record has doubts.", "ωB97M-V": 14.6, "PW6B95-D3(BJ)": 19.5, "PBE0-D3(BJ)": 8.1, "r²SCAN-D4": -4.4}, {"member": "RhH(CO)3 + HCl → RhH2Cl(CO)3", "note": "Its own record has doubts.", "ωB97M-V": 46.2, "PW6B95-D3(BJ)": 53.6, "PBE0-D3(BJ)": 43.1, "r²SCAN-D4": 27.4}, {"member": "RhH(CO)3 + HF → RhH2F(CO)3", "note": "Its own record has doubts.", "ωB97M-V": 132.8, "PW6B95-D3(BJ)": 143.4, "PBE0-D3(BJ)": 138.6, "r²SCAN-D4": 109.7}, {"member": "RhH(CO)3 + HI → RhH2I(CO)3", "note": "Its own record has doubts.", "ωB97M-V": -12.5, "PW6B95-D3(BJ)": -12.9, "PBE0-D3(BJ)": -22.7, "r²SCAN-D4": -30.6}, {"member": "RhH(CO)3 + N2H4 → RhH(NH2)2(CO)3", "note": "Its own record has doubts.", "ωB97M-V": 222.5, "PW6B95-D3(BJ)": 215.9, "PBE0-D3(BJ)": 224.2, "r²SCAN-D4": 183.3}, {"member": "RhH(CO)3 + NH3 → RhH2(NH2)(CO)3", "note": "Its own record has doubts.", "ωB97M-V": 149.5, "PW6B95-D3(BJ)": 161.4, "PBE0-D3(BJ)": 150.6, "r²SCAN-D4": 130.1}, {"member": "RhH(CO)3 + PH3 → RhH2(PH2)(CO)3", "note": "Its own record has doubts.", "ωB97M-V": 5.3, "PW6B95-D3(BJ)": 13.6, "PBE0-D3(BJ)": -2.3, "r²SCAN-D4": -11.3}, {"member": "RhH(CO)3 + Si2H6 → RhH(SiH3)2(CO)3", "note": "Its own record has doubts.", "ωB97M-V": 17.1, "PW6B95-D3(BJ)": 16.0, "PBE0-D3(BJ)": 11.8, "r²SCAN-D4": 8.2}, {"member": "RhH(CO)3 + SiH2Cl2 → RhH(SiH2Cl)Cl(CO)3", "note": "Its own record has doubts.", "ωB97M-V": 56.6, "PW6B95-D3(BJ)": 60.4, "PBE0-D3(BJ)": 55.6, "r²SCAN-D4": 49.5}, {"member": "RhH(CO)3 + SiHCl3 → RhH2(SiCl3)(CO)3", "note": "Its own record has doubts.", "ωB97M-V": -11.5, "PW6B95-D3(BJ)": -7.9, "PBE0-D3(BJ)": -17.7, "r²SCAN-D4": -22.6}], "agreement": {"margin": 4.0, "all methods": {"on_each_member's_sign": {"agree": 13, "disagree": 3}, "on_each_pair's_order": {"agree": 111, "disagree": 2, "too_close_to_tell": 7}}, "PW6B95-D3(BJ) against ωB97M-V": {"on_each_member's_sign": {"agree": 15, "disagree": 0, "too_close_to_tell": 1}, "on_each_pair's_order": {"agree": 113, "disagree": 1, "too_close_to_tell": 6}, "mean_difference": 4.39, "mean_absolute_difference_as_percent_of_the_mean_size": 10.4, "mean_absolute_difference_in_changes_between_members_as_percent_of_their_mean_size": 11.3}, "PBE0-D3(BJ) against ωB97M-V": {"on_each_member's_sign": {"agree": 14, "disagree": 0, "too_close_to_tell": 2}, "on_each_pair's_order": {"agree": 116, "disagree": 0, "too_close_to_tell": 4}, "mean_difference": -3.71, "mean_absolute_difference_as_percent_of_the_mean_size": 7.5, "mean_absolute_difference_in_changes_between_members_as_percent_of_their_mean_size": 8.7}, "r²SCAN-D4 against ωB97M-V": {"on_each_member's_sign": {"agree": 13, "disagree": 2, "too_close_to_tell": 1}, "on_each_pair's_order": {"agree": 113, "disagree": 1, "too_close_to_tell": 6}, "mean_difference": -21.0, "mean_absolute_difference_as_percent_of_the_mean_size": 27.7, "mean_absolute_difference_in_changes_between_members_as_percent_of_their_mean_size": 14.7}}}]}